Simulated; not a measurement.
{"formula": "Y2NiAl4Ge2", "space_group": "I4/mmm", "property": "Bader charges", "method": {"name": "r²SCAN, with Bader's analysis of the density", "program": "our DFT code", "known_error": "In our tests on over 100 crystals, our DFT code's and VASP's mean charges of an element differed by 0.01 e in the median, and by about 0.3 e at most, in perchlorates, where our DFT code's match a calculation with all the electrons."}, "notes": ["A Bader charge is not an oxidation state: in a salt it's usually smaller, and in an alloy it also counts how the atoms share the space.", "Our own script averages the atoms' charges, and gives any maximum of the density on a bond between two like atoms of a non-metal or metalloid to those atoms.", "Electrons between the atoms, as in an electride, count as an atom's unless the density has a maximum there."], "structure": {"cell": {"a": 4.128, "c": 19.343}, "sites": [["Y", "4e", 0, 0, 0.1864], ["Ni", "2a", 0, 0, 0], ["Al", "8g", 0, 0.5, 0.0669], ["Ge", "4e", 0, 0, 0.3387]], "relaxed_in": "r²SCAN", "starting_structure": "a guess, made by putting other elements into another crystal's structure, and relaxing or resizing it with learned potentials"}, "values": {"mean_charges_e": {"Y": 1.5, "Ni": -4.03, "Al": 1.4, "Ge": -2.28}, "mean_basin_volumes_Å3": {"Y": 16.5, "Ni": 30.6, "Al": 9.7, "Ge": 31.2}}, "ground_state": {"method": "r²SCAN", "program": "our DFT code", "energy_above_hull_meV_per_atom": 0, "magnetic_order": "none"}, "run_times": {"this_property": ["Our DFT code, r²SCAN single point with Bader charges (9 atoms, 576 k-points): 22 s on 4 vCPUs (AMD EPYC)."]}}